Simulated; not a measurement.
{"formula": "Pa2AsN2", "space_group": "P-3m1", "property": "orbital make-up of the electronic states", "method": {"name": "r²SCAN, with Löwdin's projections of the states", "program": "our DFT code", "known_error": "In our tests on 61 crystals, our DFT code and VASP agreed within 0.05 eV on a centre and 1 point on a share nine times in ten, but another choice of orbitals often changes a share by 10 to 60% of itself, and typically moves a centre by 0.1 eV, or by 0.3 for an early metal's d and 0.7 for a metal's p."}, "notes": ["Our DFT code projects the states on free atoms' orbitals, made orthogonal by Löwdin's method, and our own script averages over energy, so counts and shares are approximate.", "A shell's centre is the mean energy of the middle 80% of its filled states, over all its element's atoms, and its marks are the means around their 10% and 90% points. Its count includes its share of the bonds, so a formally empty shell has one too.", "What a shell has below the lowest energy that is counted, as in the 2s bands of N, O and F, is left out, so its count can be short.", "Energies are from the Fermi level, and states are counted down to −12 eV, or −17 for As 4s. A shell may have gaps between its marks, so its centre is a mean and needn't be a level. Weight in a distant band can pull a mark far out, and the centre too.", "In reality the 5f states of Pa are much changed by spin–orbit coupling and by correlation, which are left out, so their figures are only a rough guide.", "Densities of states are of both spins, and are converged to about 5%, except beside narrow peaks and in dips. Those at the Fermi level are averaged over about 0.1 eV, so beside a steep edge they take in its tail.", "The rest of the states lies in shells that aren't named, such as most elements' outer s, or in no orbital, as between the atoms. Most metals' empty p shells aren't projected on, so their neighbours' counts and shares take in part of that weight.", "The d shell of Pa is wide enough to take in part of the neighbours' states, so its weight in the filled states and at the Fermi level can be too high.", "The remaining notes are on the crystal's structure and ground state.", "Few compounds of Pa have been made, so a missing competing phase is likelier than usual.", "DFT can miss strong correlation in the 5f bands of protactinium, so the real states at the Fermi level may be quite different."], "caution": "The crystal's structure or ground state is in some doubt; see the notes after the results.", "values": {"filled_shells": {"Pa 6d": {"electrons_per_atom": 2.1, "centre_eV": -4.2, "lower_mark_eV": -7.5, "upper_mark_eV": -1.7}, "Pa 5f": {"electrons_per_atom": 1.6, "centre_eV": -2.36, "lower_mark_eV": -4.6, "upper_mark_eV": -0.2}, "As 4s": {"electrons_per_atom": 1.4, "centre_eV": -10.7, "lower_mark_eV": -11.0, "upper_mark_eV": -9.3}, "As 4p": {"electrons_per_atom": 3.5, "centre_eV": -2.6, "lower_mark_eV": -4.6, "upper_mark_eV": -1.7}, "N 2p": {"electrons_per_atom": 3.7, "centre_eV": -4.13, "lower_mark_eV": -5.3, "upper_mark_eV": -2.4}}, "states_at_the_fermi_level_per_eV_per_atom": 0.36, "mean_states_per_eV_per_atom_in_ranges_from_the_fermi_level": {"−1.5 to 0 eV": 0.17, "−0.3 to 0 eV": 0.43, "0 to 0.3 eV": 0.77, "0 to 1.5 eV": 2.16}, "shares_at_the_fermi_level_percent": {"Pa 5f": 75, "Pa 6d": 19, "N 2p": 2, "As 4p": 1, "the rest": 3}, "states_at_the_fermi_level_per_eV_per_atom_of_its_element": {"Pa 6d": 0.17, "Pa 5f": 0.67, "As 4s": 0.002, "As 4p": 0.021, "N 2p": 0.02}}, "structure": {"cell": {"a": 3.894, "c": 6.811}, "sites": [["Pa", "2d", "1/3", "2/3", 0.2888], ["As", "1a", 0, 0, 0], ["N", "2d", "1/3", "2/3", 0.6223]], "relaxed_in": "r²SCAN", "starting_structure": "a guess, made by putting other elements into another crystal's structure, and relaxing or resizing it with learned potentials"}, "ground_state": {"method": "r²SCAN", "program": "our DFT code", "energy_above_hull_meV_per_atom": 0, "magnetic_order": "ferromagnetic", "kind_of_order_is_decided_in_this_method": false}, "notes_on_the_results": {"notes": ["Within 1.5 eV of the Fermi level the density of states, per eV and atom and averaged over about 0.1 eV, is highest (3.43) at +1.15 eV. Unaveraged, it is under 0.002, as in a gap or a very light band, from about −1.22 to −0.92 eV.", "The remaining notes are on the crystal's structure and ground state.", "The magnetic order is undecided, since the lowest states are too close to rank with confidence. DFT often gives a metal weak moments that the real one lacks, so this one's may not be real.", "Spin–orbit coupling takes the ground state's density of states at the Fermi level from 0.36 to 0.46 per eV per atom."]}, "run_times": {"this_property": ["Our DFT code, r²SCAN single point with density of states (5 atoms, 605 k-points, 3,610-point k-mesh for the density of states, spin-polarised): 26 s on 16 vCPUs (Intel Xeon)."]}}